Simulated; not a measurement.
{"property": "ideal strength in uniaxial strain", "host": "Al3Sc", "host_structure": "L1₂", "load": "uniaxial strain normal to (1 1 1)", "series": ["Ideal strengths of L1₂ Al3Sc", "The ideal strength of L1₂ crystals in uniaxial strain normal to (1 1 1)"], "definition": "The crystal is stretched along z, the normal to (1 1 1), with that plane's lattice held, as in a film on a rigid substrate. Its atoms relax, and its planes may slide. The x axis is along [1 -1 0]. The ideal strength is the first peak of the true stress against the engineering strain, along a path that keeps the cell's periodicity and the symmetry that the load leaves. It is an upper bound for a crystal with no defects, and real ones usually fail far below it.", "method": "r²SCAN, PBEsol and RPBE each relaxed the crystal and followed its own path, in VASP 6.6.1 (a patched build), in a cell of 4 atoms with 2,662 k-points and Methfessel–Paxton smearing of 0.2 eV. All values are from plane waves to 600 eV and the PAW datasets Al and Sc_sv_GW. Stresses were corrected for the basis's Pulay stress. An optimiser of ours relaxed whatever the load's symmetry leaves free, until what was left should change the stress by about 1% or 0.02 GPa, though a point, even the peak, can be some 6% high where the crystal is about to give way. A fall of under 2% or 0.12 GPa isn't counted as a peak. The peak is the highest calculated point, so its strain can be off by half a step, and its stress can be about 2% low. The runs had no spin, and at the highest stress a start from parallel moments found no lower state. r²SCAN's path was tested near its highest stress, and further back if it was unstable there. The test took the phonons by finite displacements (Phonopy), at the 8 wavevectors of a supercell of 32 atoms with 108 k-points, and long waves in every direction from the elastic constants under that stress. It misses instabilities at other wavevectors, and any that has healed by that strain. Wavevectors are in the conventional cell's reciprocal vectors. There is no spin–orbit coupling, zero-point motion or temperature.", "known_errors": "Values of this sort haven't been checked against measurements. In a sample of cases, a finer k-mesh with less smearing moved most peaks by under 1%, but several metals' by up to 7%. Where a curve pauses, the mesh can also decide whether that pause counts as the first peak, and so change the value severalfold. Single points in a second code, our DFT code, on the same structures gave most peak stresses within 2%, and all over 1 GPa within 6%. A metal's first slope is less certain than its peak. ", "peak_stress_GPa": {"r2SCAN": 16.1, "PBEsol": 15.9, "RPBE": 13.5}, "agreement": "The methods span 2.6 GPa, or 17% of their mean size.", "strain_at_the_peak_percent": {"r2SCAN": 18.0, "PBEsol": 21.0, "RPBE": 21.0}, "how_the_path_ends": {"r2SCAN, PBEsol and RPBE": "The stress passes through a smooth peak."}, "earlier_instability": "In r²SCAN no tested phonon or long wave is clearly unstable at a strain of 15.0%, where the stress is 98% of its highest.", "peak_stress_over_modulus_under_this_load_r2SCAN": 0.077, "unstrained_crystal": {"space_group": "Pm-3m (221)", "conventional_cell_to_which_the_indices_refer": {"r2SCAN": {"a_ang": 4.083}, "PBEsol": {"a_ang": 4.073}, "RPBE": {"a_ang": 4.136}}, "modulus_under_this_load_from_the_elastic_constants_r2SCAN_GPa": 211, "the_same_from_a_parabola_through_the_path's_first_three_points_r2SCAN_GPa": 211, "structure_r2SCAN": {"cell_ang": [[2.887, 1.667, 2.357], [-2.887, 1.667, 2.357], [0.0, -3.334, 2.357]], "atoms_ang": ["Al -1.443 -0.833 2.357", "Al 1.443 -0.833 2.357", "Al 0.000 1.667 2.357", "Sc 0.000 0.000 0.000"]}}, "path_r2SCAN": {"columns": ["strain_percent", "stress_GPa", "energy_meV_per_atom", "volume_change_percent", "the_Al–Al_bond_that_stretches_most_ang"], "rows": ["0.0 | 0.0 | 0.0 | 0.0 | 2.887", "1.2 | 2.41 | 1.6 | 1.2 | 2.91", "3.0 | 5.53 | 9.2 | 3.0 | 2.945", "6.0 | 9.59 | 33.7 | 6.0 | 3.004", "9.0 | 12.5 | 69.2 | 9.0 | 3.063", "12.0 | 14.6 | 112.8 | 12.0 | 3.122", "15.0 | 15.8 | 161.6 | 15.0 | 3.182", "18.0 | 16.1 | 212.7 | 18.0 | 3.243", "21.0 | 16.1 | 264.2 | 21.0 | 3.304", "24.0 | 15.7 | 314.9 | 24.0 | 3.365"]}, "tests_of_stability_r2SCAN": {"columns": ["strain_percent", "lowest_phonon", "stiffness_of_the_softest_long_wave_GPa"], "rows": ["15.0 | 1.51 THz at q = (0.5, 0.5, 0.5) | 14.7"]}, "path_PBEsol_strain_percent_and_stress_GPa": "0.0 -0.02; 1.2 2.27; 3.0 5.24; 6.0 9.1; 9.0 11.9; 12.0 14.0; 15.0 15.2; 18.0 15.8; 21.0 15.9; 24.0 15.8; 27.0 15.7; 30.0 15.6; 33.0 15.4", "path_RPBE_strain_percent_and_stress_GPa": "0.0 0.0; 1.2 2.02; 3.0 4.62; 6.0 7.96; 9.0 10.3; 12.0 12.0; 15.0 12.9; 18.0 13.4; 21.0 13.5; 24.0 13.4; 27.0 13.3; 30.0 13.2", "at_the_highest_stress_r2SCAN": {"space_group": "R-3m (166)", "stresses_xx_yy_zz_yz_xz_xy_GPa_tension_positive": [3.44, 3.44, 16.1, 0.0, 0.0, 0.0], "bonds_in_the_cell_with_their_lengths_unstrained_and_here_ang": ["6 Al–Al: 2.89 to 3.24", "6 Al–Sc: 2.89 to 3.24", "6 Al–Sc: 2.89 to 2.89", "6 Al–Al: 2.89 to 2.89"], "structure": {"cell_ang": [[2.887, 1.667, 2.782], [-2.887, 1.667, 2.782], [0.0, -3.334, 2.782]], "atoms_ang": ["Al -1.443 -0.833 2.782", "Al 1.443 -0.833 2.782", "Al 0.000 1.667 2.782", "Sc 0.000 0.000 0.000"]}}, "run_times": ["r²SCAN relaxation of the crystal, in VASP (4 atoms): 341 s on 16 vCPUs (AMD EPYC).", "r²SCAN relaxations along the path, in VASP (4 atoms): 545 s on 16 vCPUs (Intel Xeon).", "r²SCAN single point at the peak, and a trial of moments, in VASP (4 atoms): 188 s on 16 vCPUs (Intel Xeon).", "r²SCAN phonons and stiffness of the unstrained crystal, in VASP (32 atoms): 1,133 s on 32 vCPUs (AMD EPYC).", "r²SCAN phonons and stiffness of the strained crystal, in VASP (32 atoms): 2,194 s on 32 vCPUs (AMD EPYC).", "PBEsol relaxation of the crystal, in VASP (4 atoms): 27 s on 16 vCPUs (AMD EPYC).", "PBEsol relaxations along the path, in VASP (4 atoms): 345 s on 16 vCPUs (AMD EPYC).", "RPBE relaxation of the crystal, in VASP (4 atoms): 42 s on 16 vCPUs (Intel Xeon).", "RPBE relaxations along the path, in VASP (4 atoms): 260 s on 16 vCPUs (Intel Xeon)."]}